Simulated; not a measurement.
{"series": "Core-level shifts of the host's atoms around a guest on a site of N next to In on a site of Ga in wurtzite GaN", "what_changes": "the guest and the charge, and with them at times the shape or the kind of site", "about": "These values are gathered from the members' own records, and the series may have further members that aren't given here. A pair of members is compared in the methods that have both. The methods disagree on it if two put it in opposite orders, each by more than any stated margin, and it's otherwise too close to tell if one is within that margin. Signs are counted likewise. A percentage is null where the mean size is within the margin. Agreement between methods doesn't show that they're right.", "quantities": [{"quantity": "the N 1s shift of any N that is bonded to H, or else of the defect's own N, or else of the one whose bonds it changes most, or if our count of bonds finds none, of the one within 5.5 Å that has the largest initial-state shift, against its own site in the perfect crystal (or, if it's on none, the mean of the sites), in eV", "methods_and_checks": ["Each is a ΔSCF shift in VASP, with a whole core hole, on r²SCAN's structure in a cell of 156 sites, and is positive for a higher binding energy. A small v is a vacancy. This method missed its lab check: r²SCAN's shifts of hosts' atoms were a mean 56% off those measured for the same bonds at surfaces, at interfaces and in films, mostly too large at charged defects and too small at neutral ones, and its shifts of guests were 89% off. That of Si–H in silicon had the wrong sign, and no metal's line was checked."], "members": [{"member": "F_N–In_Ga(+2)", "note": "The N is on or near a site of its own, 2.1 Å from the nearest part of the defect, and has 3 Ga at 1.92 to 1.96 Å and 1 In at 2.07 Å.", "r²SCAN": 0.74, "HSE06": 0.77, "PBEsol": 0.73}, {"member": "F_N–In_Ga(0)", "note": "The N is on or near a site of its own, 2.2 Å from the nearest part of the defect, and has 3 Ga at 1.90 to 1.92 Å and 1 In at 2.18 Å. Another N's initial-state shift in r²SCAN is the other way, +0.31 eV against this one's -0.48.", "r²SCAN": -0.58, "HSE06": -0.59, "PBEsol": -0.53}], "agreement": {"margin": 0.1, "all methods": {"on_each_member's_sign": {"agree": 2, "disagree": 0}, "on_each_pair's_order": {"agree": 1, "disagree": 0}}, "HSE06 against r²SCAN": {"on_each_member's_sign": {"agree": 2, "disagree": 0}, "on_each_pair's_order": {"agree": 1, "disagree": 0}, "mean_difference": 0.01, "mean_absolute_difference_as_percent_of_the_mean_size": 3.0, "mean_absolute_difference_in_changes_between_members_as_percent_of_their_mean_size": 3.0}, "PBEsol against r²SCAN": {"on_each_member's_sign": {"agree": 2, "disagree": 0}, "on_each_pair's_order": {"agree": 1, "disagree": 0}, "mean_difference": 0.02, "mean_absolute_difference_as_percent_of_the_mean_size": 4.5, "mean_absolute_difference_in_changes_between_members_as_percent_of_their_mean_size": 4.5}}}]}